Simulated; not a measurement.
{"title": "Ordered monolayers of R–Si(OH)₃ (R = butyl) on hydroxylated α-Al₂O₃(1-102), with 4.1 terminal OH and 4.1 bridging OH per nm²", "method": "Plane-wave PAW DFT in VASP 6.6.1, at 0 K with no vibrations. rev-vdW-DF2 relaxed the structures, and r²SCAN+rVV10, optB88-vdW and BEEF-vdW are single points on those. The three vdW-DFs use VASP's recommended PAW datasets at 500 eV, and r²SCAN+rVV10 harder ones at 600 eV. The single points have real-space projectors, a dipole correction and on a metal a finer mesh of k-points than the relaxations. Smearing is Gaussian, of 0.15 eV on a metal and otherwise 0.03, and energies are extrapolated to none. At each density, rigid molecules with extended chains were packed from random starts, the learned potential PET-MAD-S with D3 relaxed and varied the best of those, and DFT relaxed the lowest few. The free molecule is the lowest of up to four conformers, with its chain extended.", "known_errors": "This kind of calculation missed our marks against measured monolayers, each of which was compared at its measured density, or else at the one with the lowest energy per molecule. For 33 layers the change of work function was off by 0.5 to 0.6 eV (69 to 87%, by the functional), mostly too negative, which is about as poor as guessing one value. Only 8 of those were measured from a clean face, and there rev-vdW-DF2 was off by 0.4 eV (56%). The tilts of 22 were off by 23° (109%), mostly too large. The thicknesses of 13 were off by 18%, and the densities of 18 by 19%, both mostly too small. The energies are unchecked. A second, harder search of 55 random layers found a packing over 0.1 eV lower for 3 of them, by up to 0.3 eV (16%). It moved their changes of work function, which depend strongly on the packing, by about 0.14 eV (12%) on average, and by up to 1.6 eV. Finer k-points moved 16 layers' energies by at most 0.02 eV (0.3% on average). The layer is a perfect crystal with at most three molecules in its cell, on a flat face. So small a cell can space the heads unevenly, which overstates a layer's crowding. A real layer has disordered chains, domains and pinholes, and may rebuild the face, as thiolates do on Cu, Ag and Au by binding adatoms. The search started from the stated form of the head, with acidic protons free to move, so another form may be lower. No barrier to forming the layer, or to its falling apart, was calculated. The energies leave out the entropy that a gas loses on binding, and any solvent, so they don't by themselves say which density forms. Its silanols aren't condensed with each other, as a real silane layer's partly are.", "face": {"name": "hydroxylated α-Al₂O₃(1-102), with 4.1 terminal OH and 4.1 bridging OH per nm²", "made": "The slab was cut from the bulk crystal, with 3 layers of five planes, of which the lowest is held. Water was split on it, at places that were sought with the learned potential PET-MAD and ranked in r²SCAN+rVV10. Its back has the same ending, which is held too. It keeps the lattice constants of r²SCAN+rVV10, and was relaxed again in each layer's own cell.", "known_error": "The values are for the face as it was prepared, unless a doubt says otherwise."}, "molecule": {"formula": "C₄H₁₂O₃Si", "smiles": "O[Si](O)(O)CCCC", "R": "butyl"}, "equation": "O–H* + R–Si(OH)₃ → O–Si(OH)₂R* + H₂O", "notation": "* marks what is on the face, and a negative energy is downhill from the clean face and the gas. A tilt is from the face's normal, and the thickness runs from the clean face's highest atom to each molecule's highest, both other than H, and is averaged over the cell's molecules. The change of work function is that of the vacuum level over the face, against that under the slab. It leaves out band bending.", "layers": [{"molecules_per_nm²": 4.11, "area_per_molecule_Å²": 24.3, "molecules_in_the_cell": 1, "k_points": "4×3", "energy_of_the_equation_per_molecule_eV": {"rev-vdW-DF2": -2.08, "r²SCAN+rVV10": -2.28, "optB88-vdW": -2.32, "BEEF-vdW": -1.55}, "energy_per_area_in_rev-vdW-DF2_eV_per_nm²": -8.5, "change_of_work_function_eV": {"rev-vdW-DF2": -0.02, "r²SCAN+rVV10": 0.0, "optB88-vdW": -0.03, "BEEF-vdW": -0.06}, "tilt_of_each_tail_degrees": [54], "thickness_Å": 4.7, "gauche_bonds_within_the_cell's_tails": 0, "each_molecule's_bonds_to_the_face_Å": ["Si–O 1.64, O–Al 1.92"], "packings_relaxed_with_the_potential": 80, "DFT's_other_packings_above_it_eV_per_molecule": [0.09, 0.23]}], "structure_of_one_layer": {"molecules_per_nm²": 4.11, "cell_Å": [[4.185, -2.254, 0.0], [2.429, 4.509, 0.0], [0.0, 0.0, 42.0]], "atoms_Å": ["O 5.00 2.26 1.74 held", "H 5.13 2.85 1.00 held", "O 2.41 2.91 3.03 held", "H 2.02 3.56 2.36 held", "O 1.94 0.26 3.12 held", "Al 4.30 2.91 3.25 held", "Al 1.01 1.69 3.58 held", "O 4.39 1.12 4.07 held", "O 3.64 -1.36 4.11 held", "Al 2.87 0.29 4.81 held", "Al 2.01 3.72 4.88 held", "O 3.81 3.58 5.22 held", "O 1.82 1.79 5.23 held", "O 3.48 -0.10 6.56", "O 5.49 1.72 6.58", "Al 4.40 3.18 6.92", "Al 5.29 -0.20 6.94", "O 1.23 0.34 7.65", "O 2.91 2.34 7.66", "Al 3.04 0.64 8.37", "Al 2.17 4.02 8.39", "O 2.83 -1.28 8.72", "O 4.85 0.53 8.75", "O 2.35 0.89 10.10", "O 2.76 3.61 10.09", "Al 2.14 -1.01 10.41", "Al 5.46 0.11 10.49", "O 4.69 1.81 11.21", "O 3.94 -0.71 11.22", "Al 3.18 0.98 11.89", "Al 6.43 2.04 11.99", "O 2.17 2.44 12.23", "O 1.68 -0.23 12.28", "H 1.98 -0.90 12.94", "O 5.80 2.62 13.65", "Si 6.43 3.80 14.61", "O 8.05 3.77 14.84", "O 6.27 5.25 13.68", "C 5.63 3.92 16.28", "C 4.38 3.08 16.57", "C 3.81 3.41 17.96", "C 2.60 2.56 18.36", "H 8.52 4.08 14.02", "H 7.00 5.92 13.87", "H 6.42 3.67 17.02", "H 5.39 4.98 16.42", "H 3.59 3.26 15.81", "H 4.62 2.01 16.51", "H 3.54 4.48 17.98", "H 4.62 3.28 18.71", "H 2.15 2.92 19.30", "H 1.83 2.59 17.57", "H 2.89 1.51 18.50"]}, "run_times": ["rev-vdW-DF2 relaxation of a molecule in VASP, with the learned potential PET-MAD-S choosing the steps, 2 runs (20 atoms): 282 to 337 s each on 32 vCPUs (AMD EPYC).", "single points of a molecule in VASP, in rev-vdW-DF2, optB88-vdW, BEEF-vdW (20 atoms): 287 s on 32 vCPUs (AMD EPYC).", "single points of a molecule in VASP, in r²SCAN+rVV10 (20 atoms): 212 s on 32 vCPUs (Intel Xeon).", "rev-vdW-DF2 relaxation of a molecule in VASP, with the learned potential PET-MAD-S choosing the steps (3 atoms): 206 s on 8 vCPUs (AMD EPYC).", "single points of a molecule in VASP, in rev-vdW-DF2, optB88-vdW, BEEF-vdW (3 atoms): 410 s on 8 vCPUs (AMD EPYC).", "single points of a molecule in VASP, in r²SCAN+rVV10 (3 atoms): 295 s on 8 vCPUs (AMD EPYC).", "search over packings with the learned potential PET-MAD-S and D3 (53 atoms): 446 s on 16 vCPUs (AMD EPYC).", "rev-vdW-DF2 relaxation in VASP, with the learned potential PET-MAD-S choosing the steps, 3 runs (53 atoms): 285 to 381 s each on 32 vCPUs (AMD EPYC).", "rev-vdW-DF2 relaxation in VASP, with the learned potential PET-MAD-S choosing the steps, 2 runs (36 atoms): 405 to 423 s each on 16 vCPUs (AMD EPYC).", "single points in VASP, in rev-vdW-DF2, optB88-vdW, BEEF-vdW (53 atoms): 289 s on 32 vCPUs (Intel Xeon).", "single points in VASP, in r²SCAN+rVV10, 2 runs (36 to 53 atoms): 399 to 479 s each on 32 vCPUs (AMD EPYC).", "single points in VASP, in rev-vdW-DF2, with spin (53 atoms): 192 s on 32 vCPUs (Intel Xeon).", "single points in VASP, in rev-vdW-DF2, optB88-vdW, BEEF-vdW (36 atoms): 409 s on 16 vCPUs (AMD EPYC)."]}